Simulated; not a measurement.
{"material": "Fm-3m Rb₂S(111) on I4/mmm Ba₂ZnN₂(110)", "family": "junctions of semiconductors and insulators", "design": {"substrate": "Ba2ZnN2", "film": "Rb2S", "fit": 1}, "method": "One abrupt interface between two stoichiometric slabs in vacuum, at 0 K, with the film strained to the substrate. Indices are on the axes of each space group's standard setting. Each crystal was relaxed beforehand in r²SCAN+rVV10 in VASP. The learned potential PET-MAD ranked its faces and endings, and with D3 chose the arrangement, and but for magnetic metals and some other magnets set the film's thinning and inner displacements and each slab's far face, which DFT holds as they are. r²SCAN+rVV10 in our DFT code (PAW, 480 eV, dipole correction) relaxed up to 6 Å on each side of the interface, and the same atoms of each slab alone, for up to three pairs of endings. The values are those of the pair with the highest work of separation less the cost of its two cuts, which is the potential's less what the bare slabs gain in DFT. Band edges are those of the unstrained bulk crystals in HSE06, plus any spin–orbit shift from r²SCAN in VASP, lined up by the atoms' potentials in each slab's middle, and followed to the interface along any field there.", "check_against_measurements": {"summary": "The valence offsets were compared with published measurements on 103 pairs, whatever face was measured, and the conduction offsets on 40, many of them derived from measured gaps. They were 0.91 and 0.93 eV off (root mean square). Half of the valence offsets were within 0.38 eV, but 19 missed by over 1 eV, and the worst by 3.9 eV. Sorted afterwards, those with a face that is said to be made neutral by a partly filled plane, or with a warning of a field, did no better than predicting no change, and those with a gap of over 6 eV were about 1.2 eV off. The work and the dipole are unchecked. About a fifth of the library was added after this comparison: most of its magnets, ordered alloys and semimetals, every crystal of over 24 atoms, and those with Pr, Nd or a noble gas.", "properties": {"valence offset": {"bar": "missed, with a mean error in a change of 0.92 eV, against a bar of 0.35 and 1.76 for predicting no change", "least_change_taken_as_resolved": "0.95 eV"}, "conduction offset": {"bar": "missed, with a mean error in a change of 0.70 eV, against a bar of 0.35 and 1.42 for predicting no change", "least_change_taken_as_resolved": "0.95 eV"}}}, "known_limit": "Our DFT code often warns that a k-mesh, which is shifted off Γ, lacks the crystal's symmetry. For 107 bulk crystals with that warning, the HSE06 gaps were within 0.1 eV of VASP's. Its effect on the slabs is untested.", "warnings": ["Nothing tests how far the two crystals would react in time, or whether this interface could be grown. Other faces, endings or oxygen contents can give very different values."], "substrate": {"formula": "Ba2ZnN2", "space_group": "I4/mmm", "lattice_lengths_A": [4.146, 4.146, 12.914], "face": "(110)", "cells_in_the_ending": 1, "outer_planes_before_relaxing": "Ba₂ZnN₂, Ba₂ZnN₂ at 2.9 Å", "on_the_relaxed_bare_face": "each element's outermost atom lies at a depth of 0.0 Å for Ba, 0.0 Å for Zn and 0.1 Å for N", "hse06_gap_eV": 1.18, "r2scan_rvv10_gap_without_spin_orbit_coupling_eV": 0.67, "spin_orbit_coupling_included": true, "bare_ionisation_energy_eV": 3.31, "bare_electron_affinity_eV": 2.12}, "film": {"formula": "Rb2S", "space_group": "Fm-3m", "lattice_lengths_A": [7.717, 7.717, 7.717], "face": "(111)", "cells_in_the_ending": 1, "outer_planes_before_relaxing": "Rb, S at 1.1 Å, Rb at 2.2 Å", "on_the_relaxed_bare_face": "each element's outermost atom lies at a depth of 0.0 Å for Rb and 1.2 Å for S", "note": "The lattice lengths are the unstrained crystal's, and the bare levels the strained film's.", "hse06_gap_eV": 2.96, "r2scan_rvv10_gap_without_spin_orbit_coupling_eV": 2.27, "spin_orbit_coupling_included": true, "bare_ionisation_energy_eV": 3.33, "bare_electron_affinity_eV": 0.37}, "fit": "6 cells of Rb₂S(111) on 4 of Ba₂ZnN₂(110), with [01-1] along [3-31], in 151.4 Å² and 250 atoms; the film is strained by +0.2% and −2.3% in the plane and +1.1% along its normal", "values": {"valence_offset_eV": -1.16, "conduction_offset_eV": 0.62, "work_of_separation_J_per_m2": 0.28, "shortest_distance_across_A": 3.09, "interface_dipole_eV": -1.13, "alignment": "straddling (type I), with the lower conduction edge in Ba₂ZnN₂ and the higher valence edge in Ba₂ZnN₂"}, "standard_errors": {}, "definitions": {"valence_offset_eV": "The film's valence edge less the substrate's.", "conduction_offset_eV": "The film's conduction edge less the substrate's.", "work_of_separation_J_per_m2": "The energy to part the interface into two relaxed slabs, with the film still strained.", "shortest_distance_across_A": "The shortest distance between an atom of the substrate and one of the film.", "interface_dipole_eV": "How far joining raises the film's levels against the substrate's, from where a common vacuum level puts them."}, "search": ["the learned potential PET-MAD, with D3's dispersion, relaxed 32 placings, and has a work of separation of 0.31 J/m² for this one", "Ba₂ZnN₂ ends, before relaxing and in one cell of its face, in Ba₂ZnN₂, Ba₂ZnN₂ at 2.9 Å", "Rb₂S ends, before relaxing and in one cell of its face, in Rb, S at 1.1 Å, Rb at 2.2 Å"], "other_endings": [], "bonding": "shortest distance across 3.09 Å (Rb–N, the film's atom first); contacts within 1.17 times their covalent radii and 0.7 Å of both atoms' shortest: Rb–N 2.6 per nm² at 3.09–3.24 Å, Rb–Zn 2.6 per nm² at 3.21–3.71 Å, Rb–Ba 3.3 per nm² at 3.46–3.77 Å, S–Ba 1.3 per nm² at 3.47–3.52 Å", "structure": {"cell_A": [[-8.795, 6.457, 0.0], [-5.863, -12.914, 0.0], [0.0, 0.0, 57.6]], "symbols": "Ba Ba Zn N N Ba Ba Zn N N Ba Ba Zn N N Ba Ba Zn N N Ba Ba Zn N N Ba Ba Zn N N Ba Ba Zn N N Ba Ba Zn N N Ba Ba Zn N N Ba Ba Zn N N Ba Ba Zn N N Ba Ba Zn N N Ba Ba Zn N N Ba Ba Zn N N Ba Ba Zn N N Ba Ba Zn N N Ba Ba Zn N N Ba Ba Zn N N Ba Ba Zn N N Ba Ba Zn N N Ba Ba Zn N N Ba Ba Zn N N Ba Ba Zn N N Ba Ba Zn N N Ba Ba Zn N N Ba Ba Zn N N Ba Ba Zn N N Ba Ba Zn N N Ba Ba Zn N N Ba Ba Zn N N Ba Ba Zn N N Ba Ba Zn N N Rb S Rb Rb S Rb Rb S Rb Rb S Rb Rb S Rb Rb S Rb Rb S Rb Rb S Rb Rb S Rb Rb S Rb Rb S Rb Rb S Rb Rb S Rb Rb S Rb Rb S Rb Rb S Rb Rb S Rb Rb S Rb Rb S Rb Rb S Rb Rb S Rb Rb S Rb Rb S Rb Rb S Rb Rb S Rb Rb S Rb Rb S Rb Rb S Rb Rb S Rb Rb S Rb", "substrate_atoms": 160, "positions_from_the_learned_potential_A": [[-5.86, -2.09, 6.96], [-8.79, -4.36, 6.96], [-5.87, -6.46, 6.99], [-5.87, -4.65, 7.1], [-8.82, -1.82, 7.1], [-8.8, -2.0, 9.87], [-5.86, -4.45, 9.87], [-8.8, -6.46, 9.78], [-8.8, -4.64, 9.78], [-5.87, -1.82, 9.78], [-5.86, -2.01, 12.79], [-8.79, -4.45, 12.79], [-5.86, -6.46, 12.79], [-5.86, -4.63, 12.79], [-8.79, -1.82, 12.79], [-8.79, -2.01, 15.72], [-5.86, -4.45, 15.72], [-8.79, -6.46, 15.72], [-8.79, -4.63, 15.72], [-5.86, -1.82, 15.72], [-5.86, -2.01, 18.65], [-8.79, -4.45, 18.65], [-5.86, -6.46, 18.65], [-5.86, -4.63, 18.65], [-8.79, -1.82, 18.65], [-8.79, -2.01, 21.59], [-5.86, -4.45, 21.59], [-8.79, -6.46, 21.59], [-8.79, -4.63, 21.59], [-5.86, -1.82, 21.59], [-5.79, -2.0, 24.51], [-8.77, -4.46, 24.41], [-5.87, -6.45, 24.61], [-5.89, -4.64, 24.59], [-8.79, -1.79, 24.47], [-8.81, -1.98, 27.14], [-6.03, -4.28, 27.54], [-8.77, -6.36, 27.26], [-8.84, -4.54, 27.16], [-5.89, -1.77, 27.3], [-8.79, 4.37, 6.96], [-2.93, -4.36, 6.96], [-8.8, -0.0, 6.99], [-8.8, 1.81, 7.1], [-2.96, -1.82, 7.1], [-2.93, -2.0, 9.87], [-8.8, 2.0, 9.87], [-2.94, -6.46, 9.78], [-2.94, -4.64, 9.78], [-8.81, 4.64, 9.78], [-8.79, 4.45, 12.79], [-2.93, -4.45, 12.79], [-8.79, 0.0, 12.79], [-8.79, 1.82, 12.79], [-2.93, -1.82, 12.79], [-2.93, -2.01, 15.72], [-8.79, 2.01, 15.72], [-2.93, -6.46, 15.72], [-2.93, -4.63, 15.72], [-8.79, 4.63, 15.72], [-8.79, 4.45, 18.65], [-2.93, -4.45, 18.65], [-8.79, 0.0, 18.65], [-8.79, 1.82, 18.65], [-2.93, -1.82, 18.65], [-2.93, -2.01, 21.59], [-8.79, 2.01, 21.59], [-2.93, -6.46, 21.59], [-2.93, -4.63, 21.59], [-8.79, 4.63, 21.59], [-8.82, 4.48, 24.55], [-2.97, -4.42, 24.58], [-8.79, 0.03, 24.49], [-8.8, 1.84, 24.64], [-2.92, -1.83, 24.55], [-2.92, -2.21, 27.76], [-8.76, 1.99, 27.33], [-11.75, -0.06, 27.38], [-3.04, -4.71, 27.44], [-8.81, 4.55, 27.42], [-8.79, -8.55, 6.96], [-5.86, 2.09, 6.96], [-2.94, -0.0, 6.99], [-2.94, 1.81, 7.1], [-11.75, -8.28, 7.1], [-11.73, -8.46, 9.87], [-2.93, 2.0, 9.87], [-5.87, 0.0, 9.78], [-5.87, 1.82, 9.78], [-8.81, -8.28, 9.78], [-8.79, -8.46, 12.79], [-5.86, 2.01, 12.79], [-2.93, 0.0, 12.79], [-2.93, 1.82, 12.79], [-11.73, -8.28, 12.79], [-11.73, -8.46, 15.72], [-2.93, 2.01, 15.72], [-5.86, 0.0, 15.72], [-5.86, 1.82, 15.72], [-8.79, -8.28, 15.72], [-8.79, -8.46, 18.65], [-5.86, 2.01, 18.65], [-2.93, 0.0, 18.65], [-2.93, 1.82, 18.65], [-11.73, -8.28, 18.65], [-11.73, -8.46, 21.59], [-2.93, 2.01, 21.59], [-5.86, 0.0, 21.59], [-5.86, 1.82, 21.59], [-8.79, -8.28, 21.59], [-8.8, -8.5, 24.54], [-5.8, 2.02, 24.55], [-2.92, -0.0, 24.63], [-2.91, 1.82, 24.56], [-11.73, -8.29, 24.65], [-11.75, -8.5, 27.5], [-8.7, -10.68, 27.71], [-5.85, 0.05, 27.35], [-5.81, 1.87, 27.38], [-8.75, -8.17, 27.34], [-11.72, -2.09, 6.96], [-5.86, -10.82, 6.96], [-11.74, -6.46, 6.99], [-11.73, -4.65, 7.1], [-5.89, -8.28, 7.1], [-5.87, -8.46, 9.87], [-11.73, -4.45, 9.87], [-0.01, 0.0, 9.78], [-5.87, -11.09, 9.78], [-11.74, -1.82, 9.78], [-11.73, -2.01, 12.79], [-5.86, -10.91, 12.79], [-11.73, -6.46, 12.79], [-11.73, -4.63, 12.79], [-5.86, -8.28, 12.79], [-5.86, -8.46, 15.72], [-11.73, -4.45, 15.72], [0.0, 0.0, 15.72], [-5.86, -11.09, 15.72], [-11.73, -1.82, 15.72], [-11.73, -2.01, 18.65], [-5.86, -10.91, 18.65], [-11.73, -6.46, 18.65], [-11.73, -4.63, 18.65], [-5.86, -8.28, 18.65], [-5.86, -8.46, 21.59], [-11.73, -4.45, 21.59], [0.0, 0.0, 21.59], [-5.86, -11.09, 21.59], [-11.73, -1.82, 21.59], [-11.75, -2.02, 24.44], [-5.89, -10.95, 24.53], [-11.72, -6.47, 24.58], [-11.74, -4.66, 24.56], [-5.86, -8.28, 24.63], [-5.79, -8.52, 27.34], [-11.65, -4.41, 27.36], [-8.81, 6.39, 27.49], [-5.83, -11.14, 27.37], [-11.68, -1.86, 27.18], [-4.61, -5.24, 50.64], [-6.4, -7.75, 49.43], [-7.7, -4.9, 48.25], [-6.4, -7.73, 46.04], [-7.7, -4.88, 44.89], [-4.61, -5.25, 43.76], [-7.7, -4.86, 41.54], [-4.61, -5.23, 40.39], [-6.4, -7.76, 39.25], [-4.61, -5.22, 37.03], [-6.4, -7.75, 35.89], [-7.64, -4.89, 34.73], [-6.36, -7.78, 32.55], [-7.34, -4.85, 31.35], [-4.16, -5.38, 30.39], [-5.1, -10.62, 50.64], [-1.02, -0.21, 49.43], [-8.19, -10.28, 48.25], [-1.03, -0.2, 46.04], [-8.19, -10.26, 44.89], [-5.1, -10.63, 43.76], [-8.19, -10.25, 41.54], [-5.1, -10.62, 40.39], [-1.02, -0.23, 39.25], [-5.1, -10.6, 37.03], [-1.03, -0.21, 35.89], [-8.22, -10.27, 34.7], [-1.06, -0.12, 32.44], [-8.31, -10.36, 31.18], [-5.14, -10.74, 30.36], [-8.52, 3.37, 50.64], [-10.31, 0.86, 49.43], [-2.82, -2.75, 48.25], [-10.31, 0.88, 46.04], [-2.82, -2.72, 44.89], [-8.52, 3.36, 43.76], [-2.82, -2.71, 41.54], [-8.52, 3.37, 40.39], [-10.31, 0.85, 39.25], [-8.52, 3.39, 37.03], [-10.31, 0.86, 35.89], [-2.83, -2.71, 34.72], [-10.44, 0.94, 32.64], [-2.87, -2.5, 31.24], [-8.53, 3.63, 30.43], [-9.01, -2.01, 50.64], [-10.8, -4.52, 49.43], [-12.1, -1.67, 48.25], [-10.8, -4.51, 46.04], [-12.1, -1.65, 44.89], [-9.0, -2.02, 43.76], [-12.1, -1.64, 41.54], [-9.01, -2.01, 40.39], [-10.8, -4.53, 39.25], [-9.01, -1.99, 37.03], [-10.8, -4.52, 35.89], [-12.1, -1.7, 34.86], [-10.65, -4.58, 32.56], [-12.11, -1.81, 31.63], [-9.09, -2.1, 30.6], [-9.5, -7.39, 50.64], [-5.42, 3.02, 49.43], [-12.59, -7.05, 48.25], [-5.42, 3.03, 46.04], [-12.59, -7.03, 44.89], [-9.49, -7.4, 43.76], [-12.59, -7.02, 41.54], [-9.5, -7.39, 40.39], [-5.42, 3.0, 39.25], [-9.49, -7.38, 37.03], [-5.42, 3.02, 35.89], [-12.58, -7.04, 34.7], [-5.46, 3.05, 32.5], [-12.35, -6.99, 31.22], [-9.19, -7.32, 30.32], [-4.12, 0.14, 50.64], [-5.91, -2.37, 49.43], [-7.21, 0.48, 48.25], [-5.91, -2.35, 46.04], [-7.22, 0.5, 44.89], [-4.12, 0.13, 43.76], [-7.21, 0.52, 41.54], [-4.12, 0.15, 40.39], [-5.91, -2.38, 39.25], [-4.12, 0.16, 37.03], [-5.91, -2.37, 35.89], [-7.24, 0.49, 34.79], [-5.88, -2.28, 32.52], [-7.54, 0.59, 31.53], [-4.68, 0.22, 30.32]], "relaxed_positions_A": [[-5.86, -2.09, 6.96], [-8.79, -4.36, 6.96], [-5.87, -6.46, 6.99], [-5.87, -4.65, 7.1], [-8.82, -1.82, 7.1], [-8.8, -2.0, 9.87], [-5.86, -4.45, 9.87], [-8.8, -6.46, 9.78], [-8.8, -4.64, 9.78], [-5.87, -1.82, 9.78], [-5.86, -2.01, 12.79], [-8.79, -4.45, 12.79], [-5.86, -6.46, 12.79], [-5.86, -4.63, 12.79], [-8.79, -1.82, 12.79], [-8.79, -2.01, 15.72], [-5.86, -4.45, 15.72], [-8.79, -6.46, 15.72], [-8.79, -4.63, 15.72], [-5.86, -1.82, 15.72], [-5.86, -2.01, 18.65], [-8.79, -4.45, 18.65], [-5.86, -6.46, 18.65], [-5.86, -4.63, 18.65], [-8.79, -1.82, 18.65], [-8.79, -2.01, 21.59], [-5.86, -4.45, 21.59], [-8.79, -6.46, 21.59], [-8.79, -4.63, 21.59], [-5.86, -1.82, 21.59], [-5.79, -2.0, 24.51], [-8.78, -4.46, 24.42], [-5.88, -6.46, 24.6], [-5.88, -4.64, 24.58], [-8.78, -1.79, 24.47], [-8.82, -1.97, 27.16], [-6.04, -4.29, 27.55], [-8.77, -6.34, 27.26], [-8.84, -4.52, 27.16], [-5.89, -1.77, 27.3], [-8.79, 4.37, 6.96], [-2.93, -4.36, 6.96], [-8.8, -0.0, 6.99], [-8.8, 1.81, 7.1], [-2.96, -1.82, 7.1], [-2.93, -2.0, 9.87], [-8.8, 2.0, 9.87], [-2.94, -6.46, 9.78], [-2.94, -4.64, 9.78], [-8.81, 4.64, 9.78], [-8.79, 4.45, 12.79], [-2.93, -4.45, 12.79], [-8.79, 0.0, 12.79], [-8.79, 1.82, 12.79], [-2.93, -1.82, 12.79], [-2.93, -2.01, 15.72], [-8.79, 2.01, 15.72], [-2.93, -6.46, 15.72], [-2.93, -4.63, 15.72], [-8.79, 4.63, 15.72], [-8.79, 4.45, 18.65], [-2.93, -4.45, 18.65], [-8.79, 0.0, 18.65], [-8.79, 1.82, 18.65], [-2.93, -1.82, 18.65], [-2.93, -2.01, 21.59], [-8.79, 2.01, 21.59], [-2.93, -6.46, 21.59], [-2.93, -4.63, 21.59], [-8.79, 4.63, 21.59], [-8.83, 4.48, 24.56], [-2.97, -4.44, 24.59], [-8.79, 0.03, 24.49], [-8.8, 1.84, 24.62], [-2.92, -1.82, 24.55], [-2.93, -2.19, 27.78], [-8.76, 1.98, 27.36], [-11.74, -0.06, 27.36], [-3.01, -4.7, 27.43], [-8.81, 4.56, 27.41], [-8.79, -8.55, 6.96], [-5.86, 2.09, 6.96], [-2.94, -0.0, 6.99], [-2.94, 1.81, 7.1], [-11.75, -8.28, 7.1], [-11.73, -8.46, 9.87], [-2.93, 2.0, 9.87], [-5.87, 0.0, 9.78], [-5.87, 1.82, 9.78], [-8.81, -8.28, 9.78], [-8.79, -8.46, 12.79], [-5.86, 2.01, 12.79], [-2.93, 0.0, 12.79], [-2.93, 1.82, 12.79], [-11.73, -8.28, 12.79], [-11.73, -8.46, 15.72], [-2.93, 2.01, 15.72], [-5.86, 0.0, 15.72], [-5.86, 1.82, 15.72], [-8.79, -8.28, 15.72], [-8.79, -8.46, 18.65], [-5.86, 2.01, 18.65], [-2.93, 0.0, 18.65], [-2.93, 1.82, 18.65], [-11.73, -8.28, 18.65], [-11.73, -8.46, 21.59], [-2.93, 2.01, 21.59], [-5.86, 0.0, 21.59], [-5.86, 1.82, 21.59], [-8.79, -8.28, 21.59], [-8.8, -8.48, 24.55], [-5.81, 2.02, 24.55], [-2.92, -0.0, 24.62], [-2.9, 1.82, 24.58], [-11.74, -8.28, 24.64], [-11.76, -8.49, 27.52], [-8.72, -10.71, 27.71], [-5.85, 0.05, 27.33], [-5.81, 1.87, 27.36], [-8.74, -8.15, 27.34], [-11.72, -2.09, 6.96], [-5.86, -10.82, 6.96], [-11.74, -6.46, 6.99], [-11.73, -4.65, 7.1], [-5.89, -8.28, 7.1], [-5.87, -8.46, 9.87], [-11.73, -4.45, 9.87], [-0.01, 0.0, 9.78], [-5.87, -11.09, 9.78], [-11.74, -1.82, 9.78], [-11.73, -2.01, 12.79], [-5.86, -10.91, 12.79], [-11.73, -6.46, 12.79], [-11.73, -4.63, 12.79], [-5.86, -8.28, 12.79], [-5.86, -8.46, 15.72], [-11.73, -4.45, 15.72], [0.0, 0.0, 15.72], [-5.86, -11.09, 15.72], [-11.73, -1.82, 15.72], [-11.73, -2.01, 18.65], [-5.86, -10.91, 18.65], [-11.73, -6.46, 18.65], [-11.73, -4.63, 18.65], [-5.86, -8.28, 18.65], [-5.86, -8.46, 21.59], [-11.73, -4.45, 21.59], [0.0, 0.0, 21.59], [-5.86, -11.09, 21.59], [-11.73, -1.82, 21.59], [-11.75, -2.01, 24.44], [-5.89, -10.95, 24.54], [-11.73, -6.47, 24.58], [-11.73, -4.65, 24.56], [-5.86, -8.28, 24.62], [-5.8, -8.5, 27.36], [-11.66, -4.41, 27.37], [-8.81, 6.4, 27.48], [-5.83, -11.14, 27.38], [-11.68, -1.86, 27.17], [-4.61, -5.24, 50.64], [-6.39, -7.75, 49.43], [-7.7, -4.9, 48.25], [-6.4, -7.73, 46.04], [-7.7, -4.88, 44.89], [-4.6, -5.25, 43.76], [-7.7, -4.86, 41.53], [-4.61, -5.24, 40.39], [-6.39, -7.76, 39.25], [-4.6, -5.22, 37.03], [-6.4, -7.75, 35.89], [-7.64, -4.9, 34.73], [-6.36, -7.8, 32.55], [-7.33, -4.87, 31.37], [-4.15, -5.39, 30.38], [-5.09, -10.62, 50.64], [-1.02, -0.21, 49.43], [-8.19, -10.28, 48.25], [-1.02, -0.2, 46.04], [-8.19, -10.26, 44.89], [-5.09, -10.63, 43.76], [-8.19, -10.25, 41.53], [-5.09, -10.62, 40.39], [-1.02, -0.23, 39.25], [-5.09, -10.6, 37.03], [-1.02, -0.21, 35.89], [-8.21, -10.28, 34.69], [-1.05, -0.12, 32.44], [-8.31, -10.36, 31.18], [-5.15, -10.76, 30.36], [-8.52, 3.37, 50.64], [-10.3, 0.86, 49.43], [-2.81, -2.75, 48.25], [-10.3, 0.88, 46.04], [-2.81, -2.72, 44.89], [-8.51, 3.36, 43.76], [-2.81, -2.71, 41.53], [-8.51, 3.37, 40.39], [-10.3, 0.85, 39.25], [-8.51, 3.39, 37.03], [-10.31, 0.86, 35.89], [-2.83, -2.7, 34.71], [-10.45, 0.94, 32.65], [-2.88, -2.5, 31.23], [-8.54, 3.62, 30.43], [-9.0, -2.01, 50.64], [-10.79, -4.52, 49.43], [-12.09, -1.67, 48.25], [-10.79, -4.51, 46.04], [-12.1, -1.65, 44.89], [-9.0, -2.02, 43.76], [-12.1, -1.64, 41.53], [-9.0, -2.01, 40.39], [-10.79, -4.53, 39.25], [-9.0, -1.99, 37.03], [-10.79, -4.52, 35.89], [-12.09, -1.7, 34.86], [-10.64, -4.59, 32.57], [-12.11, -1.82, 31.65], [-9.08, -2.11, 30.61], [-9.49, -7.39, 50.64], [-5.42, 3.02, 49.43], [-12.58, -7.05, 48.25], [-5.42, 3.03, 46.04], [-12.59, -7.03, 44.89], [-9.49, -7.4, 43.76], [-12.58, -7.02, 41.53], [-9.49, -7.39, 40.39], [-5.42, 3.0, 39.25], [-9.49, -7.38, 37.03], [-5.42, 3.02, 35.89], [-12.58, -7.04, 34.69], [-5.46, 3.05, 32.49], [-12.35, -7.0, 31.23], [-9.19, -7.32, 30.33], [-4.12, 0.14, 50.64], [-5.9, -2.37, 49.43], [-7.21, 0.48, 48.25], [-5.91, -2.35, 46.04], [-7.21, 0.5, 44.89], [-4.11, 0.13, 43.76], [-7.21, 0.52, 41.53], [-4.12, 0.15, 40.39], [-5.91, -2.38, 39.25], [-4.12, 0.16, 37.03], [-5.91, -2.37, 35.89], [-7.24, 0.49, 34.8], [-5.88, -2.28, 32.53], [-7.53, 0.59, 31.55], [-4.68, 0.21, 30.32]], "largest_force_eV_per_A": 0.031}, "run_times": ["structure search with the learned potential PET-MAD and D3 (250 atoms): 300 s on 16 vCPUs (AMD EPYC).", "r²SCAN+rVV10 potentials and edges of a bulk crystal in our DFT code, 2 runs (3 to 5 atoms): 4 to 5 s each on 16 vCPUs (AMD EPYC).", "HSE06 band edges of a bulk crystal in our DFT code, 2 runs (3 to 5 atoms): 5 to 9 s each on 16 vCPUs (AMD EPYC, Intel Xeon).", "r²SCAN+rVV10 relaxation of a slab in our DFT code, 3 runs (90 to 250 atoms): 140 to 1,066 s each on 16 vCPUs (AMD EPYC, Intel Xeon).", "r²SCAN+rVV10 single point of a slab in our DFT code, 3 runs (90 to 250 atoms): 101 to 306 s each on 16 vCPUs (AMD EPYC, Intel Xeon)."]}